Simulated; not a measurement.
{"material": "P4/nmm CaHCl(001) on Pnma InSbS₃(001)", "family": "junctions of semiconductors and insulators", "design": {"substrate": "InSbS3", "film": "CaHCl", "fit": 1}, "method": "One abrupt interface between two stoichiometric slabs in vacuum, at 0 K, with the film strained to the substrate. Indices are on the axes of each space group's standard setting. Each crystal was relaxed beforehand in r²SCAN+rVV10 in VASP. The learned potential PET-MAD ranked its faces and endings, and with D3 chose the arrangement, and but for magnetic metals and some other magnets set the film's thinning and inner displacements and each slab's far face, which DFT holds as they are. r²SCAN+rVV10 in our DFT code (PAW, 480 eV, dipole correction) relaxed up to 6 Å on each side of the interface, and the same atoms of each slab alone, for up to three pairs of endings. The values are those of the pair with the highest work of separation less the cost of its two cuts, which is the potential's less what the bare slabs gain in DFT. Band edges are those of the unstrained bulk crystals in HSE06, plus any spin–orbit shift from r²SCAN in VASP, lined up by the atoms' potentials in each slab's middle, and followed to the interface along any field there.", "check_against_measurements": {"summary": "The valence offsets were compared with published measurements on 103 pairs, whatever face was measured, and the conduction offsets on 40, many of them derived from measured gaps. They were 0.91 and 0.93 eV off (root mean square). Half of the valence offsets were within 0.38 eV, but 19 missed by over 1 eV, and the worst by 3.9 eV. Sorted afterwards, those with a face that is said to be made neutral by a partly filled plane, or with a warning of a field, did no better than predicting no change, and those with a gap of over 6 eV were about 1.2 eV off. The work and the dipole are unchecked. About a fifth of the library was added after this comparison: most of its magnets, ordered alloys and semimetals, every crystal of over 24 atoms, and those with Pr, Nd or a noble gas.", "properties": {"valence offset": {"bar": "missed, with a mean error in a change of 0.92 eV, against a bar of 0.35 and 1.76 for predicting no change", "least_change_taken_as_resolved": "0.95 eV"}, "conduction offset": {"bar": "missed, with a mean error in a change of 0.70 eV, against a bar of 0.35 and 1.42 for predicting no change", "least_change_taken_as_resolved": "0.95 eV"}}}, "warnings": ["Nothing tests how far the two crystals would react in time, or whether this interface could be grown. Other faces, endings or oxygen contents can give very different values."], "substrate": {"formula": "InSbS3", "space_group": "Pnma", "lattice_lengths_A": [9.315, 3.827, 13.332], "face": "(001)", "cells_in_the_ending": 1, "outer_planes_before_relaxing": "S, Sb at 0.8 Å, S at 1.2 Å, In at 2.2 Å", "on_the_relaxed_bare_face": "each element's outermost atom lies at a depth of 0.0 Å for S, 0.9 Å for Sb and 2.0 Å for In", "hse06_gap_eV": 2.15, "r2scan_rvv10_gap_without_spin_orbit_coupling_eV": 1.7, "spin_orbit_coupling_included": true, "bare_ionisation_energy_eV": 6.54, "bare_electron_affinity_eV": 4.39}, "film": {"formula": "CaHCl", "space_group": "P4/nmm", "lattice_lengths_A": [3.808, 3.808, 6.808], "face": "(001)", "cells_in_the_ending": 1, "outer_planes_before_relaxing": "Cl, Ca at 1.1 Å, H₂ at 2.4 Å", "on_the_relaxed_bare_face": "each element's outermost atom lies at a depth of 0.0 Å for Cl, 1.2 Å for Ca and 2.5 Å for H", "note": "The lattice lengths are the unstrained crystal's, and the bare levels the strained film's.", "hse06_gap_eV": 4.92, "r2scan_rvv10_gap_without_spin_orbit_coupling_eV": 4.17, "spin_orbit_coupling_included": false, "bare_ionisation_energy_eV": 7.16, "bare_electron_affinity_eV": 2.24}, "fit": "5 cells of CaHCl(001) on 2 of InSbS₃(001), with [100] along [010], in 71.3 Å² and 150 atoms; the film is strained by +0.5% and −2.1% in the plane and +1.4% along its normal", "values": {"valence_offset_eV": -0.73, "conduction_offset_eV": 2.04, "work_of_separation_J_per_m2": 0.21, "shortest_distance_across_A": 3.37, "interface_dipole_eV": -0.12, "alignment": "straddling (type I), with the lower conduction edge in InSbS₃ and the higher valence edge in InSbS₃"}, "standard_errors": {}, "definitions": {"valence_offset_eV": "The film's valence edge less the substrate's.", "conduction_offset_eV": "The film's conduction edge less the substrate's.", "work_of_separation_J_per_m2": "The energy to part the interface into two relaxed slabs, with the film still strained.", "shortest_distance_across_A": "The shortest distance between an atom of the substrate and one of the film.", "interface_dipole_eV": "How far joining raises the film's levels against the substrate's, from where a common vacuum level puts them."}, "search": ["the learned potential PET-MAD, with D3's dispersion, relaxed 32 placings, and has a work of separation of 0.28 J/m² for this one", "InSbS₃ ends, before relaxing and in one cell of its face, in S, Sb at 0.8 Å, S at 1.2 Å, In at 2.2 Å", "CaHCl ends, before relaxing and in one cell of its face, in Cl, Ca at 1.1 Å, H₂ at 2.4 Å"], "other_endings": [], "bonding": "shortest distance across 3.37 Å (Cl–S, the film's atom first); contacts within 1.17 times their covalent radii and 0.7 Å of both atoms' shortest: none", "structure": {"cell_A": [[3.827, 0.0, 0.0], [0.0, 18.63, 0.0], [0.0, 0.0, 53.76]], "symbols": "S Sb S In S S In S Sb S S Sb S In S S In S Sb S S Sb S In S S In S Sb S S Sb S In S S In S Sb S S Sb S In S S In S Sb S S Sb S In S S In S Sb S Cl Ca H H Ca Cl Cl Ca H H Ca Cl Cl Ca H H Ca Cl Cl Ca H H Ca Cl Cl Ca H H Ca Cl Cl Ca H H Ca Cl Cl Ca H H Ca Cl Cl Ca H H Ca Cl Cl Ca H H Ca Cl Cl Ca H H Ca Cl Cl Ca H H Ca Cl Cl Ca H H Ca Cl Cl Ca H H Ca Cl Cl Ca H H Ca Cl Cl Ca H H Ca Cl", "substrate_atoms": 60, "positions_from_the_learned_potential_A": [[2.87, 7.65, 6.96], [0.96, 9.11, 7.89], [0.96, 4.52, 8.08], [2.87, 5.96, 8.97], [2.87, 1.45, 9.52], [0.96, 7.77, 9.94], [0.96, 3.29, 10.3], [2.88, 4.71, 11.24], [2.87, 0.22, 11.71], [0.96, 1.77, 12.45], [0.96, 6.43, 13.6], [2.87, 4.9, 14.39], [2.87, 0.03, 14.8], [0.96, 7.91, 15.76], [0.96, 3.18, 16.14], [2.87, 6.14, 16.58], [2.87, 1.4, 16.96], [0.96, 9.28, 17.92], [0.96, 4.42, 18.33], [2.87, 2.89, 19.11], [2.87, 7.54, 20.27], [0.96, 9.08, 20.98], [0.96, 4.61, 21.58], [2.87, 6.01, 22.5], [2.87, 1.55, 22.85], [0.96, 7.9, 23.23], [0.96, 3.29, 23.83], [2.88, 4.72, 24.75], [2.88, 0.02, 24.78], [0.96, 1.41, 25.84], [2.87, 16.96, 6.96], [0.96, 18.43, 7.89], [0.96, 13.84, 8.08], [2.87, 15.28, 8.97], [2.87, 10.77, 9.52], [0.96, 17.09, 9.94], [0.96, 12.61, 10.3], [2.88, 14.03, 11.24], [2.87, 9.54, 11.71], [0.96, 11.09, 12.45], [0.96, 15.74, 13.6], [2.87, 14.21, 14.39], [2.87, 9.35, 14.8], [0.96, 17.23, 15.76], [0.96, 12.49, 16.14], [2.87, 15.45, 16.58], [2.87, 10.71, 16.96], [0.96, 18.6, 17.92], [0.96, 13.73, 18.33], [2.87, 12.2, 19.11], [2.87, 16.86, 20.27], [0.96, 18.43, 20.95], [0.96, 13.94, 21.43], [2.87, 15.34, 22.36], [2.87, 10.92, 22.75], [0.96, 17.2, 23.14], [0.96, 12.73, 23.7], [2.88, 14.18, 24.59], [2.87, 9.6, 24.8], [0.96, 11.12, 25.73], [0.97, 15.73, 46.8], [2.88, 13.86, 45.64], [2.88, 15.72, 44.32], [0.96, 13.86, 44.33], [0.96, 15.72, 43.0], [2.88, 13.86, 41.93], [0.96, 15.72, 39.85], [2.88, 13.86, 38.77], [2.88, 15.72, 37.44], [0.96, 13.86, 37.44], [0.96, 15.72, 36.1], [2.88, 13.86, 35.03], [0.96, 15.72, 32.94], [2.88, 13.86, 31.83], [2.88, 15.72, 30.53], [0.96, 13.85, 30.54], [0.96, 15.7, 29.21], [2.88, 13.85, 28.11], [0.97, 12.0, 46.8], [2.88, 10.14, 45.64], [2.88, 12.0, 44.32], [0.96, 10.14, 44.33], [0.96, 12.0, 43.0], [2.88, 10.13, 41.93], [0.96, 12.0, 39.85], [2.88, 10.13, 38.77], [2.88, 12.0, 37.44], [0.96, 10.13, 37.44], [0.96, 12.0, 36.1], [2.88, 10.13, 35.03], [0.96, 12.0, 32.94], [2.88, 10.15, 31.85], [2.87, 12.0, 30.53], [0.96, 10.15, 30.59], [0.96, 11.98, 29.15], [2.88, 10.02, 28.3], [0.97, 8.28, 46.8], [2.88, 6.41, 45.64], [2.88, 8.27, 44.32], [0.96, 6.41, 44.33], [0.96, 8.27, 43.0], [2.88, 6.41, 41.93], [0.96, 8.27, 39.85], [2.88, 6.41, 38.77], [2.88, 8.27, 37.44], [0.96, 6.41, 37.44], [0.96, 8.27, 36.1], [2.88, 6.41, 35.03], [0.96, 8.27, 32.94], [2.88, 6.39, 31.91], [2.88, 8.25, 30.64], [0.96, 6.4, 30.6], [0.96, 8.25, 29.35], [2.88, 6.48, 28.11], [0.97, 4.55, 46.8], [2.88, 2.68, 45.64], [2.88, 4.55, 44.32], [0.96, 2.68, 44.33], [0.96, 4.55, 43.0], [2.88, 2.68, 41.93], [0.96, 4.54, 39.85], [2.88, 2.68, 38.77], [2.88, 4.54, 37.44], [0.96, 2.68, 37.44], [0.96, 4.54, 36.1], [2.88, 2.68, 35.03], [0.96, 4.54, 32.94], [2.88, 2.68, 31.77], [2.87, 4.59, 30.56], [0.96, 2.68, 30.51], [0.96, 4.61, 29.2], [2.87, 2.85, 28.19], [0.97, 0.82, 46.8], [2.88, 17.59, 45.64], [2.88, 0.82, 44.32], [0.96, 17.59, 44.33], [0.96, 0.82, 43.0], [2.88, 17.59, 41.93], [0.96, 0.82, 39.85], [2.88, 17.59, 38.77], [2.88, 0.82, 37.44], [0.96, 17.58, 37.44], [0.96, 0.82, 36.1], [2.88, 17.59, 35.03], [0.96, 0.82, 32.94], [2.88, 17.61, 31.8], [2.87, 0.82, 30.44], [0.96, 17.61, 30.48], [0.96, 0.87, 29.02], [2.88, 17.51, 28.04]], "relaxed_positions_A": [[2.87, 7.65, 6.96], [0.96, 9.11, 7.89], [0.96, 4.52, 8.08], [2.87, 5.96, 8.97], [2.87, 1.45, 9.52], [0.96, 7.77, 9.94], [0.96, 3.29, 10.3], [2.88, 4.71, 11.24], [2.87, 0.22, 11.71], [0.96, 1.77, 12.45], [0.96, 6.43, 13.6], [2.87, 4.9, 14.39], [2.87, 0.03, 14.8], [0.96, 7.91, 15.76], [0.96, 3.18, 16.14], [2.87, 6.14, 16.58], [2.87, 1.4, 16.96], [0.96, 9.28, 17.92], [0.96, 4.42, 18.33], [2.87, 2.89, 19.11], [2.87, 7.54, 20.27], [0.96, 9.07, 21.03], [0.96, 4.6, 21.53], [2.87, 6.01, 22.46], [2.87, 1.53, 22.82], [0.96, 7.87, 23.24], [0.96, 3.3, 23.79], [2.87, 4.73, 24.69], [2.87, 0.09, 24.83], [0.96, 1.51, 25.8], [2.87, 16.96, 6.96], [0.96, 18.43, 7.89], [0.96, 13.84, 8.08], [2.87, 15.28, 8.97], [2.87, 10.77, 9.52], [0.96, 17.09, 9.94], [0.96, 12.61, 10.3], [2.88, 14.03, 11.24], [2.87, 9.54, 11.71], [0.96, 11.09, 12.45], [0.96, 15.74, 13.6], [2.87, 14.21, 14.39], [2.87, 9.35, 14.8], [0.96, 17.23, 15.76], [0.96, 12.49, 16.14], [2.87, 15.45, 16.58], [2.87, 10.71, 16.96], [0.96, 18.6, 17.92], [0.96, 13.73, 18.33], [2.87, 12.2, 19.11], [2.87, 16.86, 20.27], [0.96, 18.42, 21.0], [0.96, 13.93, 21.43], [2.87, 15.35, 22.37], [2.87, 10.9, 22.77], [0.96, 17.17, 23.16], [0.96, 12.73, 23.7], [2.87, 14.18, 24.59], [2.87, 9.64, 24.87], [0.96, 11.15, 25.73], [0.96, 15.73, 46.88], [2.88, 13.86, 45.72], [2.87, 15.73, 44.4], [0.96, 13.86, 44.4], [0.96, 15.73, 43.08], [2.88, 13.86, 42.0], [0.96, 15.72, 39.92], [2.88, 13.86, 38.84], [2.88, 15.72, 37.51], [0.96, 13.86, 37.51], [0.96, 15.72, 36.18], [2.88, 13.86, 35.1], [0.96, 15.72, 33.02], [2.88, 13.86, 31.94], [2.88, 15.73, 30.59], [0.96, 13.86, 30.62], [0.96, 15.7, 29.29], [2.88, 13.83, 28.16], [0.96, 12.0, 46.88], [2.88, 10.14, 45.72], [2.87, 12.0, 44.4], [0.96, 10.14, 44.4], [0.96, 12.0, 43.08], [2.88, 10.14, 42.0], [0.96, 12.0, 39.92], [2.88, 10.14, 38.84], [2.88, 12.0, 37.51], [0.96, 10.14, 37.51], [0.96, 12.0, 36.18], [2.88, 10.14, 35.1], [0.96, 12.0, 33.02], [2.88, 10.14, 31.97], [2.88, 11.99, 30.62], [0.96, 10.14, 30.66], [0.96, 11.98, 29.3], [2.87, 10.02, 28.29], [0.96, 8.28, 46.88], [2.88, 6.41, 45.72], [2.87, 8.27, 44.4], [0.96, 6.41, 44.4], [0.96, 8.28, 43.08], [2.88, 6.41, 42.0], [0.96, 8.27, 39.92], [2.88, 6.41, 38.84], [2.88, 8.27, 37.51], [0.96, 6.41, 37.51], [0.96, 8.27, 36.18], [2.88, 6.41, 35.1], [0.96, 8.27, 33.02], [2.88, 6.4, 32.01], [2.88, 8.25, 30.7], [0.96, 6.4, 30.69], [0.96, 8.23, 29.43], [2.88, 6.45, 28.18], [0.96, 4.55, 46.88], [2.88, 2.69, 45.72], [2.87, 4.55, 44.4], [0.96, 2.69, 44.4], [0.96, 4.55, 43.08], [2.88, 2.68, 42.0], [0.96, 4.55, 39.92], [2.88, 2.68, 38.84], [2.88, 4.55, 37.51], [0.96, 2.68, 37.51], [0.96, 4.55, 36.18], [2.88, 2.68, 35.1], [0.96, 4.55, 33.02], [2.88, 2.68, 31.93], [2.88, 4.58, 30.66], [0.96, 2.69, 30.63], [0.96, 4.59, 29.35], [2.87, 2.79, 28.25], [0.96, 0.83, 46.88], [2.88, 17.59, 45.72], [2.87, 0.82, 44.4], [0.96, 17.59, 44.4], [0.96, 0.82, 43.08], [2.88, 17.59, 42.0], [0.96, 0.82, 39.92], [2.88, 17.59, 38.84], [2.88, 0.82, 37.51], [0.96, 17.59, 37.51], [0.96, 0.82, 36.18], [2.88, 17.59, 35.1], [0.96, 0.82, 33.02], [2.88, 17.6, 31.93], [2.88, 0.82, 30.58], [0.96, 17.6, 30.57], [0.96, 0.87, 29.25], [2.88, 17.58, 28.08]], "largest_force_eV_per_A": 0.076}, "run_times": ["structure search with the learned potential PET-MAD and D3 (150 atoms): 255 s on 16 vCPUs (Intel Xeon).", "r²SCAN+rVV10 potentials and edges of a bulk crystal in our DFT code, 2 runs (6 to 20 atoms): 4 to 7 s each on 16 vCPUs (AMD EPYC, Intel Xeon).", "HSE06 band edges of a bulk crystal in our DFT code, 2 runs (6 to 20 atoms): 6 to 15 s each on 16 vCPUs (AMD EPYC).", "r²SCAN+rVV10 relaxation of a slab in our DFT code, 3 runs (60 to 150 atoms): 84 to 932 s each on 16 vCPUs (Intel Xeon).", "r²SCAN+rVV10 single point of a slab in our DFT code, 3 runs (60 to 150 atoms): 62 to 302 s each on 16 vCPUs (Intel Xeon)."]}